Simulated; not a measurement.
{"formula": "BaHfSe3", "space_group": "P6_3/mmc", "property": "orbital make-up of the electronic states", "method": {"name": "r²SCAN+rVV10, with Löwdin's projections of the states", "program": "our DFT code", "known_error": "In our tests on 61 crystals, our DFT code and VASP agreed within 0.05 eV on a centre and 1 point on a share nine times in ten, but another choice of orbitals often changes a share by 10 to 60% of itself, and typically moves a centre by 0.1 eV, or by 0.3 for an early metal's d and 0.7 for a metal's p."}, "notes": ["Our DFT code projects the states on free atoms' orbitals, made orthogonal by Löwdin's method, and our own script averages over energy, so counts and shares are approximate.", "A shell's centre is the mean energy of the middle 80% of its filled states, over all its element's atoms, and its marks are the means around their 10% and 90% points. Its count includes its share of the bonds, so a formally empty shell has one too.", "Energies are from the Fermi level, and states are counted down to −17 eV. A shell may have gaps between its marks, so its centre is a mean and needn't be a level. Weight in a distant band can pull a mark far out, and the centre too.", "Densities of states are of both spins, and are converged to about 5%, except beside narrow peaks and in dips. Those at the Fermi level are averaged over about 0.1 eV, so beside a steep edge they take in its tail.", "The rest of the states lies in shells that aren't named, such as most elements' outer s, or in no orbital, as between the atoms. Most metals' empty p shells aren't projected on, so their neighbours' counts and shares take in part of that weight.", "The empty d shell of Ba is projected on for the shares, and not for the counts.", "The d shell of Ba is wide enough to take in part of the neighbours' states, so its weight at the Fermi level can be too high.", "These states are calculated without spin–orbit coupling, which would split Ba 5p, Hf 5d and Se 4p."], "caution": "The crystal's structure or ground state is in some doubt; see the notes after the results.", "structure": {"cell": {"a": 7.155, "c": 6.322}, "sites": [["Ba", "2c", "1/3", "2/3", 0.25], ["Hf", "2a", 0, 0, 0], ["Se", "6h", 0.8279, 0.6558, 0.25]], "relaxed_in": "r²SCAN+rVV10", "starting_structure": "a guess, made by putting other elements into another crystal's structure, and relaxing or resizing it with learned potentials"}, "values": {"filled_shells": {"Ba 5p": {"electrons_per_atom": 6.0, "centre_eV": -13.59, "lower_mark_eV": -13.9, "upper_mark_eV": -12.9}, "Hf 5d": {"electrons_per_atom": 2.8, "centre_eV": null, "lower_mark_eV": null, "upper_mark_eV": -1.6}, "Se 4p": {"electrons_per_atom": 4.8, "centre_eV": -2.53, "lower_mark_eV": -4.3, "upper_mark_eV": -0.8}}, "states_at_the_fermi_level_per_eV_per_atom": 0.016, "mean_states_per_eV_per_atom_in_ranges_from_the_fermi_level": {"−1.5 to 0 eV": 0.51, "−0.3 to 0 eV": 0.11, "0 to 0.3 eV": 0.02, "0 to 1.5 eV": 0.088}, "shares_at_the_fermi_level_percent": {"Se 4p": 83, "Hf 5d": 13, "Ba 5d": 2, "the rest": 2}, "states_at_the_fermi_level_per_eV_per_atom_of_its_element": {"Ba 5d": 0.001, "Hf 5d": 0.011, "Se 4p": 0.023}}, "ground_state": {"method": "r²SCAN+rVV10", "program": "our DFT code", "energy_above_hull_meV_per_atom": 61, "magnetic_order": "none"}, "notes_on_the_results": {"notes": ["Part of Hf 5d lies far down, among the s bands, which pull its lower mark down to −11.2 eV, and can pull its centre too, which comes out at −3.77 eV, so neither is given as a value.", "Within 1.5 eV of the Fermi level the density of states, per eV and atom and averaged over about 0.1 eV, is highest (0.78) at −0.85 eV. It stays above half of that from −2.08 to −0.33 eV, which reaches beyond those 1.5 eV. Within 1.5 eV of the Fermi level it is lowest (0.010) at +0.05 eV.", "The remaining notes are on the crystal's structure and ground state.", "The crystal lies 61 meV per atom above another structure of this formula, one from our own calculations in space group Pnma.", "The ground state's bands, in r²SCAN+rVV10, touch or overlap only slightly, and that functional can close a real gap."]}, "run_times": {"this_property": ["Our DFT code, r²SCAN+rVV10 single point with density of states, 2 runs (10 atoms, 6×6×6 k-mesh, 11×11×11 k-mesh for the density of states): 15 to 24 s each on 16 vCPUs.", "Of these, the runs added for the analysis of the shells (methods run: r²SCAN+rVV10) used 6.4 vCPU-minutes.", "Of these, the runs added for the analysis of the Fermi level (methods run: r²SCAN+rVV10) used 4.0 vCPU-minutes.", "A calculation may also rest on runs that weren't added for it."]}}